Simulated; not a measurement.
{"property": "how strain changes a point defect's energies", "host": "zinc-blende ZnS", "formula": "ZnS", "defect": "N on a site of S", "symbol": "N_S", "method": "Plane-wave PAW DFT, in a supercell of 256 sites with one k-point away from Γ, Gaussian smearing of 0.01 eV and no symmetry, at 0 K and without vibrations, dispersion or spin–orbit coupling. Each charge starts from its own lowest site, structure and spin, which a search of many sites, rebonded shapes and random moves had found in r²SCAN and HSE06, without strain. Other low shapes or spins were tried again here, and any that came lower was taken. HSE06 relaxed the atoms to 0.005 eV/Å without strain, and to 0.01 at each strain of the series. DD-r²SCAN and r²SCAN each moved the atoms again, without strain. Each method has its own lattice and elastic constants, and its cutoff's middle is 510 eV in HSE06, 570 eV in DD-r²SCAN and 570 eV in r²SCAN. DD-r²SCAN is a dielectric-dependent global hybrid on r²SCAN, whose 18.4% of exact exchange is the inverse of r²SCAN's optical permittivity. G₀W₀ gives only the slope of the host's gap, on r²SCAN's orbitals and lattice and among 6×6×6 k-points. Each relaxed cell was searched for lower electronic states, with an open shell's net spin held. A strained one starts from the unstrained structure and magnetic order, so another form may come lower under strain. Dipoles come from the stress less the perfect supercell's, averaged over the defect's own symmetry. Charged formation energies have Kumagai and Oba's correction, with r²SCAN's static permittivity and its slope in the strain. Their dipoles take the band edge's own slope, in place of the program's estimated offset.", "known_error": "Against measurements, and as a share of their mean size, HSE06 missed the volumes of 12 dopants in Si, Ge, GaAs and diamond by 20% on average, the pressure shifts of 16 levels in Si, Ge, GaAs and InP by 19%, and the traceless dipoles of 6 defects in Si and diamond by 26%, with every clear sign right. Most of those levels' shifts are largely the band's own. No other host was checked, and so no oxide or nitride.", "definitions": "Strain and stress are positive in tension. The conventional cell's a lies along x and its b in the plane of x and y, and tensors are listed as xx, yy, zz, yz, xz and xy. The elastic dipole is minus the formation energy's slope in the strain, with the atoms' chemical potentials fixed. The relaxation volume is that energy's slope in the pressure, where 1 Å³ is 6.24 meV/GPa. It's the crystal's change of volume at a fixed number of sites. An atom's listed neighbours are only its nearest, and may leave out bonds that are over about a tenth longer. A charged defect's values depend on where its electrons go, and have the Fermi level tied to the valence band's top unless they name the conduction band. Where a strain splits either edge, dipoles and slopes take its mean, while the series takes the highest valence state and the lowest conduction one. Under biaxial strain the crystal is a film on the named plane with a free face, and under uniaxial stress a bar along the named direction with free sides, both by linear elasticity. Slopes are for the printed orientation under each equivalent plane or direction. The series takes at each sign the one that lowers the energy most, as if the defect could turn. Each charge is oriented and turned by itself, so the difference of two charges' printed slopes needn't be a level's.", "notes": ["By the search it can also take the charge +1 and +2, at which it wasn't strained."], "host_crystal": {"space_group": "F-43m", "a_b_c_Å": {"HSE06": [5.425, 5.425, 5.425], "DD-r²SCAN": [5.393, 5.393, 5.393], "r²SCAN": [5.39, 5.39, 5.39]}, "volume_per_atom_Å3": {"HSE06": 19.96, "DD-r²SCAN": 19.61, "r²SCAN": 19.58}, "bulk_modulus_GPa": {"HSE06": 75, "DD-r²SCAN": 80, "r²SCAN": 79}, "elastic_constants_in_HSE06_GPa": {"C11": 103, "C12": 61, "C44": 48}, "band_gap_eV": {"HSE06": 3.28, "DD-r²SCAN": 3.93, "r²SCAN": 2.71}, "gap_under_pressure_meV_per_GPa": {"HSE06": 63.2, "DD-r²SCAN": 61.7, "r²SCAN": 58.5, "G₀W₀": 63.8}, "dipole_to_add_per_unit_charge_for_the_conduction_band_in_HSE06_eV": [4.7, 4.7, 4.7, 0.0, 0.0, 0.0]}, "states": [{"charge": 0, "net_spin_μB": 1, "structure_in_HSE06": {"point_group_within_0.04_Å": "3m", "in_words": "One N has 3 Zn at 1.97 Å, and lies 0.42 Å from a site of S, which in the perfect crystal has 4 neighbours at a mean 2.35 Å. The host's other largest moves are Zn by 0.43 Å. The largest moments, in μB, are 0.79 on N.", "nearest_atoms_Å": ["N 0.00 0.00 0.00", "Zn 0.98 0.98 -1.40", "Zn 0.98 -1.40 0.98", "Zn -1.40 0.98 0.98", "Zn -1.85 -1.85 -1.85"]}, "Bader_charges_and_volumes_in_HSE06": "N -1.13 e and 18.2 Å³; the perfect host's S -0.98 e and 26.7 Å³; the perfect host's Zn +0.98 e and 13.2 Å³", "elastic_dipole_eV": {"HSE06": [-3.7, -3.7, -3.7, 1.0, 1.0, 1.0], "DD-r²SCAN": [-4.3, -4.3, -4.3, 0.7, 0.7, 0.7], "r²SCAN": [-5.1, -5.1, -5.1, 0.2, 0.2, 0.2]}, "relaxation_volume_Å3": {"HSE06": -7.8, "DD-r²SCAN": -8.6, "r²SCAN": -10.5}, "slopes_of_the_formation_energy": {"meV_per_%_of_biaxial_strain": {"(0 0 1), (0 1 0), (1 0 0)": {"HSE06": 30, "DD-r²SCAN": 34, "r²SCAN": 41}}, "meV_per_%_of_strain_under_uniaxial_stress": {"[1 1 0], [0 1 1], [1 0 1]": {"HSE06": 6, "DD-r²SCAN": 11, "r²SCAN": 19}, "[1 -1 0], [1 0 -1], [0 1 -1]": {"HSE06": 25, "DD-r²SCAN": 24, "r²SCAN": 23}}}}, {"charge": -1, "net_spin_μB": 0, "structure_in_HSE06": {"point_group_within_0.04_Å": "-43m", "in_words": "One N has 4 Zn at 1.96 Å, and lies on a site of S, which in the perfect crystal has 4 neighbours at a mean 2.35 Å. The host's other largest moves are Zn by 0.39 Å, Zn by 0.39 Å, Zn by 0.39 Å and Zn by 0.39 Å.", "nearest_atoms_Å": ["N 0.00 0.00 0.00", "Zn 1.13 1.13 -1.13", "Zn 1.13 -1.13 1.13", "Zn -1.13 1.13 1.13", "Zn -1.13 -1.13 -1.13"]}, "Bader_charges_and_volumes_in_HSE06": "N -1.51 e and 15.9 Å³", "elastic_dipole_eV": {"HSE06": [-9.3, -9.3, -9.3, 0.0, 0.0, 0.0], "DD-r²SCAN": [-9.8, -9.8, -9.8, 0.0, 0.0, 0.0], "r²SCAN": [-9.6, -9.6, -9.6, 0.0, 0.0, 0.0]}, "relaxation_volume_Å3": {"HSE06": -19.9, "DD-r²SCAN": -19.6, "r²SCAN": -19.6}, "relaxation_volume_with_the_Fermi_level_at_the_conduction_band_Å3": {"HSE06": -30.0, "DD-r²SCAN": -29.5, "r²SCAN": -29.0}, "slopes_of_the_formation_energy": {"meV_per_%_of_biaxial_strain": {"(0 0 1), (0 1 0), (1 0 0)": {"HSE06": 77, "DD-r²SCAN": 78, "r²SCAN": 77}}, "meV_per_%_of_strain_under_uniaxial_stress": {"[1 1 0], [1 -1 0], [1 0 -1], [0 1 1], [0 1 -1], [1 0 1]": {"HSE06": 39, "DD-r²SCAN": 40, "r²SCAN": 40}}}}], "levels": [{"transition": "(0/-1)", "notes": ["In r²SCAN it lies outside the gap."], "above_the_valence_band_eV": {"HSE06": 0.36, "DD-r²SCAN": 0.58, "r²SCAN": -0.16}, "growth_of_its_distance_from_the_valence_band_meV_per_GPa": {"HSE06": -75, "DD-r²SCAN": -69, "r²SCAN": -57}, "growth_of_its_distance_from_the_conduction_band_meV_per_GPa": {"HSE06": 138, "DD-r²SCAN": 131, "r²SCAN": 115}}], "agreement_of_the_methods": "Each of the defect's volumes and slopes has 3 methods. Of the 10 that aren't close to zero, they agree on every sign, and their range is a median 11% of the largest size. They agree on the order of the charges' volumes.", "series_in_HSE06": {"hydrostatic_pressure": {"volume_change_%": [-1.5, 0.0, 1.5], "pressure_GPa": [1.16, 0.0, -1.09], "band_gap_eV": [3.356, 3.285, 3.214], "charge_0": {"change_in_formation_energy_meV": [-60, 0, 51], "mean_distance_from_N_to_its_3_nearest_Zn_Å": [1.967, 1.971, 1.976]}, "charge_-1": {"change_in_formation_energy_meV": [-143, 0, 136], "mean_distance_from_N_to_its_4_nearest_Zn_Å": [1.95, 1.958, 1.965]}, "(0/-1)_above_the_valence_band_eV": [0.281, 0.364, 0.449]}, "biaxial_strain_on_(0 0 1)_unless_another_is_named": {"strain_%": [-2.0, -1.0, 0.0, 1.0, 2.0], "stress_GPa": [-1.97, -0.95, 0.0, 0.9, 1.75], "volume_change_per_unit_strain": 0.82, "band_gap_eV": [3.301, 3.295, 3.285, 3.195, 3.109], "rise_of_the_valence_top_beyond_its_mean_slope_meV": [58, 27, 0, 50, 95], "what_spin–orbit_coupling_would_add_to_that_rise_meV": [-1, 0, 0, -14, -19], "charge_0": {"change_in_formation_energy_meV": [-75, -34, 0, 27, 49], "mean_distance_from_N_to_its_3_nearest_Zn_Å": [1.966, 1.969, 1.971, 1.974, 1.977]}, "charge_-1": {"change_in_formation_energy_meV": [-214, -105, 0, 26, 55], "mean_distance_from_N_to_its_4_nearest_Zn_Å": [1.95, 1.954, 1.958, 1.962, 1.966]}, "(0/-1)_above_the_valence_band_eV": [0.225, 0.293, 0.364, 0.363, 0.371]}, "uniaxial_stress_along_[1 1 0]_unless_another_is_named": {"strain_%": [-1.0, 0.0, 1.0], "stress_GPa": [-0.96, 0.0, 0.92], "volume_change_per_unit_strain": 0.42, "band_gap_eV": [3.261, 3.285, 3.238], "rise_of_the_valence_top_beyond_its_mean_slope_meV": [42, 0, 25], "what_spin–orbit_coupling_would_add_to_that_rise_meV": [-13, 0, -5], "charge_0": {"direction": ["[1 -1 0]", null, "[1 1 0]"], "change_in_formation_energy_meV": [-25, 0, 2], "mean_distance_from_N_to_its_3_nearest_Zn_Å": [1.968, 1.971, 1.971]}, "charge_-1": {"change_in_formation_energy_meV": [-81, 0, 13], "mean_distance_from_N_to_its_4_nearest_Zn_Å": [1.956, 1.958, 1.96]}, "(0/-1)_above_the_valence_band_eV": [0.308, 0.364, 0.375]}}, "run_times": ["r²SCAN relaxation and search for lower states of the perfect supercell, in the DFT code (256 atoms): 295 s on 32 vCPUs (AMD EPYC).", "r²SCAN relaxation, in the DFT code, 2 runs (256 atoms): 404 to 1,095 s each on 32 vCPUs (AMD EPYC, Intel Xeon).", "HSE06 relaxation and search for lower states of the perfect supercell, in the DFT code (256 atoms): 72 s on one H200.", "HSE06 relaxation, in the DFT code, 2 runs (256 atoms): 44 to 88 s each on one H100.", "HSE06 relaxation and search for lower states, in the DFT code (256 atoms): 85 s on one H100.", "HSE06 relaxations and searches for lower states under strain of the perfect supercell, in the DFT code, 4 runs (256 atoms): 132 to 254 s each on one H200.", "HSE06 relaxations and searches for lower states under strain, in the DFT code, 2 runs (256 atoms): 603 to 639 s each on one H100.", "HSE06 relaxation and search for lower states, in the DFT code (256 atoms): 3,153 s on 32 vCPUs (Intel Xeon).", "DD-r²SCAN relaxation and search for lower states of the perfect supercell, in the DFT code (256 atoms): 98 s on one H200.", "DD-r²SCAN relaxation and search for lower states, in the DFT code, 2 runs (256 atoms): 116 to 124 s each on one H100.", "r²SCAN relaxation and search for lower states, in the DFT code, 2 runs (256 atoms): 244 to 476 s each on 32 vCPUs (AMD EPYC, Intel Xeon)."]}